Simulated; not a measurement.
{"formula": "Sc2HfIr9", "space_group": "P4/mmm", "property": "Bader charges", "method": {"name": "r²SCAN, with Bader's analysis of the density", "program": "our DFT code", "known_error": "In our tests on over 100 crystals, our DFT code's and VASP's mean charges of an element differed by 0.01 e in the median, and by about 0.3 e at most, in perchlorates, where our DFT code's match a calculation with all the electrons."}, "notes": ["Sites are numbered by element in the order of the structure's list, and are given only where an element's atoms differ by 0.05 e or more.", "A Bader charge is not an oxidation state: in a salt it's usually smaller, and in an alloy it also counts how the atoms share the space.", "Our own script averages the atoms' charges, and gives any maximum of the density on a bond between two like atoms of a non-metal or metalloid to those atoms.", "Electrons between the atoms, as in an electride, count as an atom's unless the density has a maximum there.", "The values leave out spin–orbit coupling."], "structure": {"cell": {"a": 3.93, "c": 11.758}, "sites": [["Sc", "2g", 0, 0, 0.3339], ["Hf", "1a", 0, 0, 0], ["Ir", "1c", 0.5, 0.5, 0], ["Ir", "2e", 0, 0.5, 0.5], ["Ir", "2h", 0.5, 0.5, 0.3339], ["Ir", "4i", 0, 0.5, 0.1671]], "relaxed_in": "r²SCAN", "starting_structure": "a guess, made by putting other elements into another crystal's structure, and relaxing or resizing it with learned potentials"}, "values": {"mean_charges_e": {"Sc": 1.64, "Hf": 1.9, "Ir": -0.58}, "charges_of_unlike_sites_e": {"Ir1": -0.62, "Ir2": -0.55, "Ir3": -0.55, "Ir4": -0.59}, "mean_basin_volumes_Å3": {"Sc": 8.7, "Hf": 10.7, "Ir": 17.1}}, "ground_state": {"method": "r²SCAN", "program": "our DFT code", "energy_above_hull_meV_per_atom": 11, "magnetic_order": "none"}, "run_times": {"this_property": ["Our DFT code, r²SCAN single point with Bader charges (12 atoms, 486 k-points): 25 s on 4 vCPUs (AMD EPYC)."]}}